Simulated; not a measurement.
{"material": "amorphous Si₇₃Sc₂₇ oxynitride with 21% N", "family": "silicate, aluminate and oxynitride glasses", "design": {"Al": 0, "Mg": 0, "Sr": 0, "La": 0, "Y": 0, "Sc": 27, "Ta": 0, "Ti": 0, "nitrogen": 21}, "nominal_atomic_percent": {"Si": 27.16, "Sc": 10.04, "O": 49.61, "N": 13.19}, "method": "One small cell of this glass, which a learned potential quenched from the melt. r²SCAN in the DFT code relaxed the atoms without spin, in a cell whose volume the potential had set, and HSE06 was run on the result. A gap lies between a cell's highest filled and lowest empty levels at Γ, so tail and defect states count. The formation energy is from the elements' crystals and O₂ and N₂ molecules, with no correction. The quench is many orders of magnitude faster than any real melt's, and the glass has no hydrogen or pores, so a deposited film may be denser or lighter. This composition may crystallise, unmix or lose nitrogen when it is really melted.", "check_against_measurements": "None of these values has been checked against measurements.", "atoms_in_the_cell": {"N": 10, "O": 39, "Sc": 8, "Si": 21}, "shows_crystalline_order": false, "formation_energy_ev_per_atom": -2.674, "r2scan_gap_ev": 3.548, "hse06_gap_ev": 4.702, "relaxation": {"converged": true, "steps": 9, "energy_change_ev": -0.165, "largest_force_left_ev_per_angstrom": 0.035}, "structure_from_the_learned_potential": {"cubic_cell_side_angstrom": 10.066, "positions_angstrom": {"N": [[6.496, 8.135, 5.248], [6.418, 7.256, 9.735], [1.306, 1.499, 4.63], [4.753, 7.556, 7.373], [5.103, 4.991, 8.583], [6.875, 2.689, 0.362], [2.539, 3.154, 6.809], [4.261, 7.873, 2.088], [7.781, 5.247, 0.691], [2.168, 4.392, 4.746]], "O": [[1.825, 4.546, 1.963], [7.079, 0.941, 8.525], [5.697, 5.546, 5.926], [2.65, 3.196, 9.613], [9.093, 7.028, 8.953], [8.987, 7.135, 5.127], [6.297, 3.2, 3.559], [3.897, 2.354, 4.437], [9.898, 2.459, 6.619], [2.098, 6.743, 3.219], [10.007, 5.292, 3.755], [8.175, 0.356, 1.006], [8.259, 4.493, 5.368], [2.164, 0.924, 8.35], [2.15, 8.527, 7.432], [5.703, 0.901, 6.25], [0.481, 9.21, 9.288], [4.363, 2.309, 1.823], [3.574, 7.107, 9.372], [2.566, 5.969, 7.161], [9.461, 3.427, 9.429], [0.249, 10.006, 6.706], [7.823, 8.806, 3.196], [9.173, 3.257, 1.89], [3.933, 7.432, 4.877], [4.596, 2.1, 8.388], [0.308, 5.172, 6.557], [7.217, 6.233, 3.33], [9.289, 8.071, 1.24], [7.594, 5.433, 7.876], [5.601, 0.183, 0.445], [0.026, 9.92, 2.881], [8.586, 0.906, 4.935], [4.619, 5.202, 1.273], [5.484, 0.636, 3.329], [2.594, 9.409, 3.441], [6.674, 3.196, 7.174], [1.868, 1.356, 1.86], [1.262, 6.798, 0.223]], "Sc": [[4.885, 3.531, 0.209], [4.269, 0.006, 1.781], [8.836, 3.731, 7.461], [6.033, 6.547, 1.634], [7.928, 4.226, 3.301], [1.082, 2.985, 0.902], [2.921, 6.339, 1.136], [6.778, 0.103, 4.821]], "Si": [[3.304, 7.89, 3.469], [0.062, 7.767, 9.947], [8.274, 3.631, 0.529], [6.133, 4.773, 7.307], [7.743, 6.25, 9.395], [8.848, 9.381, 2.036], [5.993, 1.7, 7.571], [7.645, 7.516, 4.243], [6.937, 1.013, 0.121], [5.049, 2.243, 3.291], [2.941, 2.348, 8.256], [9.416, 5.589, 5.277], [5.266, 7.176, 5.819], [1.932, 4.719, 6.42], [1.218, 9.737, 7.948], [5.14, 6.697, 8.835], [3.124, 7.336, 7.765], [2.487, 2.695, 5.097], [1.442, 0.549, 3.195], [1.54, 5.187, 3.408], [9.969, 1.172, 5.679]]}}, "structure_relaxed_by_dft": {"cubic_cell_side_angstrom": 10.066, "positions_angstrom": {"N": [[6.474, 8.145, 5.228], [6.465, 7.238, 9.742], [1.269, 1.551, 4.605], [4.757, 7.562, 7.387], [5.113, 4.998, 8.593], [6.87, 2.669, 0.35], [2.52, 3.142, 6.78], [4.268, 7.924, 2.127], [7.779, 5.204, 0.741], [2.202, 4.429, 4.733]], "O": [[1.824, 4.569, 1.953], [7.04, 0.902, 8.518], [5.735, 5.566, 5.951], [2.595, 3.154, 9.586], [9.153, 6.938, 8.984], [8.958, 7.103, 5.162], [6.282, 3.259, 3.498], [3.881, 2.361, 4.393], [9.869, 2.354, 6.718], [2.114, 6.764, 3.204], [10.027, 5.315, 3.741], [8.152, 0.378, 1.041], [8.292, 4.427, 5.319], [2.15, 0.894, 8.276], [2.115, 8.463, 7.491], [5.674, 0.909, 6.236], [0.353, 9.27, 9.214], [4.371, 2.329, 1.789], [3.627, 7.104, 9.396], [2.578, 5.922, 7.236], [9.474, 3.395, 9.459], [0.292, 9.934, 6.584], [7.825, 8.802, 3.208], [9.186, 3.21, 1.901], [3.907, 7.407, 4.91], [4.57, 2.086, 8.381], [0.32, 5.138, 6.524], [7.23, 6.231, 3.329], [9.235, 8.089, 1.21], [7.611, 5.379, 7.916], [5.59, 0.152, 0.443], [0.041, 9.902, 2.874], [8.561, 0.912, 4.932], [4.648, 5.27, 1.264], [5.492, 0.684, 3.315], [2.589, 9.431, 3.502], [6.661, 3.181, 7.184], [1.886, 1.335, 1.863], [1.33, 7.024, 0.274]], "Sc": [[4.926, 3.587, 0.203], [4.272, 0.056, 1.773], [8.863, 3.688, 7.496], [6.056, 6.605, 1.628], [7.919, 4.245, 3.265], [1.077, 2.98, 0.928], [2.954, 6.402, 1.151], [6.751, 0.116, 4.827]], "Si": [[3.302, 7.918, 3.502], [0.04, 7.825, 9.935], [8.274, 3.595, 0.546], [6.144, 4.763, 7.322], [7.775, 6.198, 9.435], [8.831, 9.384, 2.049], [5.972, 1.685, 7.567], [7.641, 7.506, 4.25], [6.924, 0.993, 0.115], [5.046, 2.283, 3.253], [2.919, 2.323, 8.232], [9.413, 5.563, 5.258], [5.267, 7.178, 5.833], [1.959, 4.726, 6.409], [1.184, 9.71, 7.897], [5.177, 6.7, 8.846], [3.142, 7.32, 7.805], [2.481, 2.723, 5.064], [1.443, 0.547, 3.203], [1.553, 5.223, 3.398], [9.957, 1.157, 5.661]]}}, "run_times": ["a learned potential's quench at 7 K/ps in LAMMPS, 4 melts to a run, 4 runs (398 to 400 atoms): 4,118 to 4,441 s each on 4 vCPUs (AMD EPYC).", "a learned potential's quench of 6 small cells in LAMMPS (78 atoms): 321 s on 4 vCPUs (AMD EPYC).", "r²SCAN relaxation, 6 runs (78 atoms): 26 to 89 s each on 16 vCPUs (Intel Xeon).", "r²SCAN single point, 6 runs (78 atoms): 7 to 18 s each on 16 vCPUs (Intel Xeon).", "HSE06 single point, 6 runs (78 atoms): 21 to 33 s each on 16 vCPUs (Intel Xeon)."]}